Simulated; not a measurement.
{"formula": "BiNb3(PO4)6", "space_group": "R3", "property": "Bader charges", "method": {"name": "r²SCAN, with Bader's analysis of the density", "program": "our DFT code", "known_error": "In our tests on over 100 crystals, our DFT code's and VASP's mean charges of an element differed by 0.01 e in the median, and by about 0.3 e at most, in perchlorates, where our DFT code's match a calculation with all the electrons."}, "notes": ["Sites are numbered by element in the order of the structure's list, and are given only where an element's atoms differ by 0.05 e or more.", "A Bader charge is not an oxidation state: in a salt it's usually smaller, and in an alloy it also counts how the atoms share the space.", "Our own script averages the atoms' charges, and gives any maximum of the density on a bond between two like atoms of a non-metal or metalloid to those atoms.", "The values leave out spin–orbit coupling."], "values": {"mean_charges_e": {"Bi": 2.25, "Nb": 3.02, "P": 3.91, "O": -1.45}, "charges_of_unlike_sites_e": {"O1": -1.42, "O2": -1.41, "O3": -1.41, "O4": -1.51, "O5": -1.51, "O6": -1.44, "O7": -1.44, "O8": -1.44}, "mean_basin_volumes_Å3": {"Bi": 17.5, "Nb": 8.9, "P": 2.8, "O": 16.7}}, "structure": {"cell": {"a": 8.758, "c": 22.459}, "sites": [["Bi", "3a", 0, 0, -0.0001], ["Nb", "3a", 0, 0, 0.2231], ["Nb", "3a", 0, 0, 0.5047], ["Nb", "3a", 0, 0, 0.7228], ["P", "9b", 0.0457, 0.3791, 0.7817], ["P", "9b", 0.0783, 0.6922, 0.2803], ["O", "9b", 0.0231, 0.2037, 0.4608], ["O", "9b", 0.021, 0.8328, 0.2747], ["O", "9b", 0.0599, 0.2111, 0.7702], ["O", "9b", 0.0666, 0.2326, 0.0628], ["O", "9b", 0.1579, 0.7494, 0.6148], ["O", "9b", 0.1577, 0.4712, 0.8376], ["O", "9b", 0.1907, 0.7202, 0.2248], ["O", "9b", 0.1959, 0.7358, 0.3363]], "relaxed_in": "r²SCAN", "starting_structure": "a guess, made by putting other elements into another crystal's structure, and relaxing or resizing it with learned potentials"}, "ground_state": {"method": "r²SCAN", "program": "our DFT code", "energy_above_hull_meV_per_atom": 0, "magnetic_order": "none"}, "notes_on_the_results": {"notes": ["The basins leave out 7% of the cell, where the density is under 0.001 electrons per bohr³.", "The remaining notes are on the crystal's structure and ground state.", "Without spin–orbit coupling, a wide gap in r²SCAN of an oxide of Bi is typically within about 10% of the measured edge of absorption."]}, "run_times": {"this_property": ["Our DFT code, r²SCAN single point with Bader charges (34 atoms, 98 k-points): 39 s on 16 vCPUs (AMD EPYC)."]}}